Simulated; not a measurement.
{"material": "Cmce Ga(001) on P-6m2 GaSe(0001)", "family": "metals on semiconductors and insulators", "design": {"substrate": "GaSe", "film": "Ga", "fit": 1}, "method": "One abrupt interface between two stoichiometric slabs in vacuum, at 0 K, with the film strained to the substrate. Indices are on the axes of each space group's standard setting. Each crystal was relaxed beforehand in r²SCAN+rVV10 in VASP. The learned potential PET-MAD ranked its faces and endings, and with D3 chose the arrangement, and but for magnetic metals and some other magnets set the film's thinning and inner displacements and each slab's far face, which DFT holds as they are. r²SCAN+rVV10 in our DFT code (PAW, 480 eV, dipole correction) relaxed up to 6 Å on each side of the interface, and the same atoms of each slab alone, for up to three pairs of endings. The values are those of the pair with the highest work of separation less the cost of its two cuts, which is the potential's less what the bare slabs gain in DFT. Band edges are those of the unstrained bulk crystals in HSE06, plus any spin–orbit shift from r²SCAN in VASP, lined up by the atoms' potentials in each slab's middle, and followed to the interface along any field there.", "check_against_measurements": {"summary": "The barriers were compared with published measurements on 249 pairs, whatever face was measured and with a pair's two barriers related by its measured gap, and were 0.45 eV off for electrons and 0.53 for holes (root mean square), with the largest misses on wide gaps. Their differences between two substrates under one metal beat predicting none, though for electrons only narrowly without the gaps of over 5 eV, but those between two metals on one substrate didn't: they were 0.44 eV off against 0.38, though 70% of those measured at 0.2 eV or more had the right sign. The works were compared with those of 62 pairs, mostly from liquid drops on ceramics or glass and then raised by 28% (the median by which the solid metals' calculated surface energies exceed their liquids' measured surface tensions), and were 0.76 J/m² too high on average, most of all on nitrides, SiC and diamond, and their differences were worse than predicting none (1.04 against 0.54 J/m²). The dipole is unchecked. Where two metals' barriers were calculated to differ by 0.65 eV or more, the measured difference was typically a third of that, so a ranking of metals is the calculation's, and may not hold in real contacts. The 25 electron barriers that were calculated at 0.6 eV or less, with 1.5 eV or more for holes, were 0.5 eV too low on average. About a fifth of the library was added after this comparison: most of its magnets, ordered alloys and semimetals, every crystal of over 24 atoms, and those with Pr, Nd or a noble gas. Eleven electron barriers with those metals, seven of them Cr's, were then 0.77 eV off, or 0.43 without Cr on BN, which was 2.2 eV too low. Three more were stopped unfinished.", "properties": {"electron barrier": {"bar": "missed, with an error in a change of substrate of 0.63 eV, against a bar of 0.40 and 1.31 for predicting no change", "least_change_taken_as_resolved": "0.65 eV"}, "hole barrier": {"bar": "missed, with an error in a change of substrate of 0.80 eV, against a bar of 0.40 and 1.71 for predicting no change", "least_change_taken_as_resolved": "0.8 eV"}}, "failed": {"a barrier's change between two metals on one substrate": "an error of 0.44 eV, against a bar of 0.40 and 0.38 for predicting no change", "work of separation": "an error in a change of 1.04 J/m², against a bar of 0.45 and 0.54 for predicting no change"}}, "known_limit": "Against measurements of liquid metals on crystals with a gap, this method's works of separation did worse than predicting no change. They are those of ideal, clean faces, and can be many times the measured ones, above all on diamond, SiC and nitrides.", "warnings": ["Nothing tests how far the two crystals would react in time, or whether this interface could be grown. Other faces, endings or oxygen contents can give very different values."], "substrate": {"formula": "GaSe", "space_group": "P-6m2", "lattice_lengths_A": [3.76, 3.76, 16.028], "face": "(0001)", "cells_in_the_ending": 1, "outer_planes_before_relaxing": "Se, Ga at 1.2 Å", "on_the_relaxed_bare_face": "each element's outermost atom lies at a depth of 0.0 Å for Se and 1.2 Å for Ga", "hse06_gap_eV": 1.78, "r2scan_rvv10_gap_without_spin_orbit_coupling_eV": 1.39, "spin_orbit_coupling_included": true, "bare_ionisation_energy_eV": 5.41, "bare_electron_affinity_eV": 3.63}, "film": {"formula": "Ga", "space_group": "Cmce", "lattice_lengths_A": [4.465, 7.564, 4.483], "face": "(001)", "cells_in_the_ending": 1, "outer_planes_before_relaxing": "Ga, Ga at 0.8 Å, Ga at 2.2 Å, Ga at 3.0 Å", "note": "The lattice lengths are the unstrained crystal's, and the bare levels the strained film's.", "bare_work_function_eV": 4.23}, "fit": "3 cells of Ga(001) on 4 of GaSe(0001), with [3-10] along [11-20], in 49.0 Å² and 100 atoms; the film is strained by −0.6% and −2.8% in the plane and +2.2% along its normal", "values": {"electron_barrier_eV": 0.51, "hole_barrier_eV": 1.27, "work_of_separation_J_per_m2": 0.31, "shortest_distance_across_A": 3.13, "interface_dipole_eV": 0.09}, "standard_errors": {"electron_barrier_eV": 0.01, "hole_barrier_eV": 0.01, "shortest_distance_across_A": 0.01}, "definitions": {"electron_barrier_eV": "The substrate's conduction edge less the Fermi level.", "hole_barrier_eV": "The Fermi level less the substrate's valence edge.", "work_of_separation_J_per_m2": "The energy to part the interface into two relaxed slabs, with the film still strained.", "shortest_distance_across_A": "The shortest distance between an atom of the substrate and one of the film.", "interface_dipole_eV": "How far joining raises the film's levels against the substrate's, from where a common vacuum level puts them.", "standard_errors": "Rough allowances for tied endings, a field in a slab, charge in r²SCAN's bands or a semimetal's gap on the k-mesh. They aren't statistical, and leave out the method's own error."}, "search": ["the learned potential PET-MAD, with D3's dispersion, relaxed 32 placings of 2 pairs of endings, and has a work of separation of 0.34 J/m² for this one", "GaSe ends, before relaxing and in one cell of its face, in Se, Ga at 1.2 Å", "Ga ends, before relaxing and in one cell of its face, in Ga, Ga at 0.8 Å, Ga at 2.2 Å, Ga at 3.0 Å"], "other_endings": ["in the same DFT with GaSe ending in another arrangement of the same planes, which ranks 0.00 J/m² behind: electron barrier 0.50 eV, hole barrier 1.28 eV, dipole +0.08 eV and work of separation 0.31 J/m², with a bare ionisation energy of 5.43 eV for GaSe and Ga–Se nearest across (its joined cell's furthest atom, of Ga, moved 0.71 Å)", "another pair of endings ties with the first, in this ranking or in the potential's alone, so its values could have come first"], "bonding": "shortest distance across 3.13 Å (Ga–Se, the film's atom first); contacts within 1.17 times their covalent radii and 0.7 Å of both atoms' shortest: none", "structure": {"cell_A": [[7.52, 0.0, 0.0], [-3.76, 6.512, 0.0], [0.0, 0.0, 57.6]], "symbols": "Se Ga Ga Se Se Ga Ga Se Se Ga Ga Se Se Ga Ga Se Se Ga Ga Se Se Ga Ga Se Se Ga Ga Se Se Ga Ga Se Se Ga Ga Se Se Ga Ga Se Se Ga Ga Se Se Ga Ga Se Se Ga Ga Se Se Ga Ga Se Se Ga Ga Se Se Ga Ga Se Ga Ga Ga Ga Ga Ga Ga Ga Ga Ga Ga Ga Ga Ga Ga Ga Ga Ga Ga Ga Ga Ga Ga Ga Ga Ga Ga Ga Ga Ga Ga Ga Ga Ga Ga Ga", "substrate_atoms": 64, "positions_from_the_learned_potential_A": [[-0.0, 0.0, 6.92], [-0.0, 2.17, 8.08], [0.0, 2.17, 10.52], [0.0, 0.0, 11.68], [1.88, 1.09, 14.95], [0.0, 0.0, 16.11], [0.0, 0.0, 18.54], [1.88, 1.09, 19.7], [0.0, 0.0, 22.96], [0.0, 2.17, 24.12], [0.0, 2.17, 26.55], [0.0, 0.0, 27.71], [1.88, 1.09, 30.98], [3.75, 6.51, 32.13], [3.75, 6.51, 34.57], [1.86, 1.09, 35.74], [-1.88, 3.26, 6.92], [-1.88, 5.43, 8.08], [-1.88, 5.43, 10.52], [-1.88, 3.26, 11.68], [0.0, 4.34, 14.95], [-1.88, 3.26, 16.11], [-1.88, 3.26, 18.54], [0.0, 4.34, 19.7], [-1.88, 3.26, 22.96], [-1.88, 5.43, 24.12], [-1.88, 5.43, 26.55], [-1.88, 3.26, 27.71], [0.0, 4.34, 30.98], [5.64, 3.26, 32.13], [5.64, 3.24, 34.58], [0.01, 4.33, 35.74], [3.76, 0.0, 6.92], [3.76, 2.17, 8.08], [3.76, 2.17, 10.52], [3.76, -0.0, 11.68], [5.64, 1.09, 14.95], [3.76, -0.0, 16.11], [3.76, -0.0, 18.54], [5.64, 1.09, 19.7], [3.76, -0.0, 22.96], [3.76, 2.17, 24.12], [3.76, 2.17, 26.55], [3.76, -0.0, 27.71], [5.64, 1.09, 30.98], [0.0, 6.51, 32.14], [3.75, 0.01, 34.58], [5.63, 1.08, 35.76], [1.88, 3.26, 6.92], [1.88, 5.43, 8.08], [1.88, 5.43, 10.52], [1.88, 3.26, 11.68], [3.76, 4.34, 14.95], [1.88, 3.26, 16.11], [1.88, 3.26, 18.54], [3.76, 4.34, 19.7], [1.88, 3.26, 22.96], [1.88, 5.43, 24.12], [1.88, 5.43, 26.55], [1.88, 3.26, 27.71], [3.76, 4.34, 30.98], [1.88, 3.26, 32.13], [1.9, 3.25, 34.57], [3.77, 4.34, 35.74], [2.26, 1.29, 50.68], [1.03, 3.42, 50.48], [-0.68, 6.39, 48.58], [0.5, 4.34, 47.95], [2.34, 1.16, 46.31], [1.16, 3.19, 45.59], [-0.72, 6.44, 44.04], [0.46, 4.42, 43.31], [2.44, 1.05, 41.65], [1.21, 3.1, 41.05], [-1.32, 6.46, 39.07], [-0.13, 4.29, 38.89], [-1.5, 3.46, 50.68], [-2.73, 5.59, 50.48], [-0.68, 2.05, 48.58], [-3.26, 6.51, 47.95], [-1.42, 3.33, 46.31], [-2.6, 5.36, 45.59], [-0.72, 2.1, 44.04], [0.45, 0.08, 43.31], [-1.32, 3.21, 41.66], [-2.52, 5.28, 41.1], [6.23, 2.12, 39.06], [3.6, 6.43, 39.07], [2.26, 5.63, 50.68], [4.79, 1.25, 50.48], [3.08, 4.22, 48.58], [4.26, 2.17, 47.95], [2.34, 5.5, 46.31], [4.92, 1.02, 45.59], [3.04, 4.27, 44.04], [4.22, 2.25, 43.31], [2.42, 5.37, 41.64], [5.01, 0.94, 41.07], [2.44, 4.28, 39.04], [3.61, 2.1, 39.05]], "relaxed_positions_A": [[-0.0, 0.0, 6.92], [-0.0, 2.17, 8.08], [0.0, 2.17, 10.52], [0.0, 0.0, 11.68], [1.88, 1.09, 14.95], [0.0, 0.0, 16.11], [0.0, 0.0, 18.54], [1.88, 1.09, 19.7], [0.0, 0.0, 22.96], [0.0, 2.17, 24.12], [0.0, 2.17, 26.55], [0.0, 0.0, 27.71], [1.88, 1.09, 30.98], [3.76, 6.51, 32.13], [3.75, 6.51, 34.57], [1.86, 1.09, 35.73], [-1.88, 3.26, 6.92], [-1.88, 5.43, 8.08], [-1.88, 5.43, 10.52], [-1.88, 3.26, 11.68], [0.0, 4.34, 14.95], [-1.88, 3.26, 16.11], [-1.88, 3.26, 18.54], [0.0, 4.34, 19.7], [-1.88, 3.26, 22.96], [-1.88, 5.43, 24.12], [-1.88, 5.43, 26.55], [-1.88, 3.26, 27.71], [0.0, 4.34, 30.98], [5.64, 3.25, 32.14], [5.63, 3.24, 34.57], [0.0, 4.33, 35.73], [3.76, 0.0, 6.92], [3.76, 2.17, 8.08], [3.76, 2.17, 10.52], [3.76, 0.0, 11.68], [5.64, 1.09, 14.95], [3.76, 0.0, 16.11], [3.76, 0.0, 18.54], [5.64, 1.09, 19.7], [3.76, 0.0, 22.96], [3.76, 2.17, 24.12], [3.76, 2.17, 26.55], [3.76, 0.0, 27.71], [5.64, 1.09, 30.98], [-0.0, 6.51, 32.14], [3.75, 0.0, 34.57], [5.63, 1.07, 35.75], [1.88, 3.26, 6.92], [1.88, 5.43, 8.08], [1.88, 5.43, 10.52], [1.88, 3.26, 11.68], [3.76, 4.34, 14.95], [1.88, 3.26, 16.11], [1.88, 3.26, 18.54], [3.76, 4.34, 19.7], [1.88, 3.26, 22.96], [1.88, 5.43, 24.12], [1.88, 5.43, 26.55], [1.88, 3.26, 27.71], [3.76, 4.34, 30.98], [1.88, 3.26, 32.13], [1.9, 3.25, 34.57], [3.77, 4.34, 35.74], [2.24, 1.27, 50.66], [1.02, 3.4, 50.46], [-0.69, 6.37, 48.56], [0.49, 4.32, 47.93], [2.33, 1.14, 46.29], [1.14, 3.17, 45.57], [-0.74, 6.42, 44.02], [0.44, 4.41, 43.28], [2.43, 1.04, 41.64], [1.2, 3.08, 41.04], [-1.3, 6.47, 39.09], [-0.09, 4.32, 38.85], [-1.52, 3.44, 50.66], [-2.74, 5.57, 50.46], [-0.69, 2.02, 48.56], [-3.27, 6.49, 47.93], [-1.43, 3.31, 46.29], [-2.62, 5.34, 45.57], [-0.74, 2.08, 44.02], [0.44, 0.07, 43.29], [-1.34, 3.21, 41.65], [-2.53, 5.26, 41.09], [6.25, 2.15, 39.1], [3.65, 6.47, 39.04], [2.24, 5.61, 50.66], [4.78, 1.22, 50.46], [3.07, 4.2, 48.56], [4.25, 2.15, 47.93], [2.33, 5.48, 46.29], [4.9, 1.0, 45.57], [3.02, 4.25, 44.02], [4.2, 2.23, 43.29], [2.42, 5.37, 41.63], [5.0, 0.92, 41.06], [2.46, 4.3, 39.07], [3.65, 2.13, 39.03]], "largest_force_eV_per_A": 0.038}, "run_times": ["structure search with the learned potential PET-MAD and D3 (100 atoms): 143 s on 16 vCPUs (AMD EPYC).", "r²SCAN+rVV10 potentials and edges of a bulk crystal in our DFT code (8 atoms): 5 s on 16 vCPUs (AMD EPYC).", "HSE06 band edges of a bulk crystal in our DFT code (8 atoms): 9 s on 16 vCPUs (AMD EPYC).", "r²SCAN+rVV10 relaxation of a slab in our DFT code, 5 runs (36 to 100 atoms): 64 to 421 s each on 16 vCPUs (AMD EPYC).", "r²SCAN+rVV10 single point of a slab in our DFT code, 2 runs (100 atoms): 167 to 210 s each on 60 vCPUs (AMD EPYC, Intel Xeon).", "r²SCAN+rVV10 single point of a slab in our DFT code, 3 runs (36 to 64 atoms): 52 to 112 s each on 16 vCPUs (Intel Xeon)."]}